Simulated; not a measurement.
{"series": "Local modes of B_Al–Ca_Al in wurtzite AlN, by charge", "what_changes": "the charge", "about": "These values are gathered from the members' own records, and the series may have further members that aren't given here. A pair of members is compared in the methods that have both. The methods disagree on it if two put it in opposite orders, each by more than any stated margin, and it's otherwise too close to tell if one is within that margin. Signs are counted likewise. A percentage is null where the mean size is within the margin. Agreement between methods doesn't show that they're right.", "quantities": [{"quantity": "the harmonic wavenumber of the highest local vibrational mode of the defect's light atoms and their neighbours, in cm⁻¹", "methods_and_checks": ["Plane-wave PAW DFT in VASP, by finite displacements, in cells of 64 to 224 sites. Each method relaxes the defect itself, on one fixed lattice. A mode counts as local only outside the host's phonon bands, so a defect with none may still vibrate faster than one whose mode lies in a gap between them. Another method's value is for the mode that is highest in r²SCAN, though it may not be that method's own highest. It's r²SCAN's value times their ratio, which may be from a smaller cell or fewer k-points. A small v is a vacancy. For modes of heavier atoms, r²SCAN passed a check against 45 measured lines in semiconductors, with none in an oxide. It found no mode for one. Its harmonic values of the rest were 2.0% off on average and 9% at worst, and its changes between defects in one host were 8% off, with the right sign in 269 of the 270 that were over 3%. HSE06 was about 2% off, and PBEsol and RPBE 3 to 4% too low."], "members": [{"member": "-1", "note": "In r²SCAN it lies 24% above the host's phonon bands. The light atom with the largest share is B (60%), which is nearest to N at 1.45 Å and N at 1.57 Å.", "r²SCAN": 1110.0, "HSE06": 1133.0, "PBEsol": 1095.0, "RPBE": 1093.0}, {"member": "0", "note": "In r²SCAN it lies 28% above the host's phonon bands. The light atom with the largest share is B (59%), which is nearest to N at 1.44 Å and N at 1.55 Å.", "r²SCAN": 1146.0, "HSE06": 1173.0, "PBEsol": 1125.0, "RPBE": 1134.0}, {"member": "+1", "note": "In r²SCAN it lies 25% above the host's phonon bands. The light atom with the largest share is B (60%), which is nearest to N at 1.45 Å and N at 1.54 Å.", "r²SCAN": 1126.0, "HSE06": 1156.0, "PBEsol": 1109.0, "RPBE": 1115.0}], "agreement": {"margin": 10.0, "all methods": {"on_each_member's_sign": {"agree": 3, "disagree": 0}, "on_each_pair's_order": {"agree": 3, "disagree": 0}}, "HSE06 against r²SCAN": {"on_each_member's_sign": {"agree": 3, "disagree": 0}, "on_each_pair's_order": {"agree": 3, "disagree": 0}, "mean_difference": 26.7, "mean_absolute_difference_as_percent_of_the_mean_size": 2.4, "mean_absolute_difference_in_changes_between_members_as_percent_of_their_mean_size": 19.4}, "PBEsol against r²SCAN": {"on_each_member's_sign": {"agree": 3, "disagree": 0}, "on_each_pair's_order": {"agree": 3, "disagree": 0}, "mean_difference": -17.7, "mean_absolute_difference_as_percent_of_the_mean_size": 1.6, "mean_absolute_difference_in_changes_between_members_as_percent_of_their_mean_size": 16.7}, "RPBE against r²SCAN": {"on_each_member's_sign": {"agree": 3, "disagree": 0}, "on_each_pair's_order": {"agree": 3, "disagree": 0}, "mean_difference": -13.3, "mean_absolute_difference_as_percent_of_the_mean_size": 1.2, "mean_absolute_difference_in_changes_between_members_as_percent_of_their_mean_size": 16.7}}}]}